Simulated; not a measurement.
{"material": "I4/mmm Sr₂ZnN₂(001) on P-3m1 ZrS₂(0001)", "family": "junctions of semiconductors and insulators", "design": {"substrate": "ZrS2", "film": "Sr2ZnN2", "fit": 1}, "method": "One abrupt interface between two stoichiometric slabs in vacuum, at 0 K, with the film strained to the substrate. Indices are on the axes of each space group's standard setting. Each crystal was relaxed beforehand in r²SCAN+rVV10 in VASP. The learned potential PET-MAD ranked its faces and endings, and with D3 chose the arrangement, and but for magnetic metals and some other magnets set the film's thinning and inner displacements and each slab's far face, which DFT holds as they are. r²SCAN+rVV10 in our DFT code (PAW, 480 eV, dipole correction) relaxed up to 6 Å on each side of the interface, and the same atoms of each slab alone, for up to three pairs of endings. The values are those of the pair with the highest work of separation less the cost of its two cuts, which is the potential's less what the bare slabs gain in DFT. Band edges are those of the unstrained bulk crystals in HSE06, plus any spin–orbit shift from r²SCAN in VASP, lined up by the atoms' potentials in each slab's middle, and followed to the interface along any field there.", "check_against_measurements": {"summary": "The valence offsets were compared with published measurements on 103 pairs, whatever face was measured, and the conduction offsets on 40, many of them derived from measured gaps. They were 0.91 and 0.93 eV off (root mean square). Half of the valence offsets were within 0.38 eV, but 19 missed by over 1 eV, and the worst by 3.9 eV. Sorted afterwards, those with a face that is said to be made neutral by a partly filled plane, or with a warning of a field, did no better than predicting no change, and those with a gap of over 6 eV were about 1.2 eV off. The work and the dipole are unchecked. About a fifth of the library was added after this comparison: most of its magnets, ordered alloys and semimetals, every crystal of over 24 atoms, and those with Pr, Nd or a noble gas.", "properties": {"valence offset": {"bar": "missed, with a mean error in a change of 0.92 eV, against a bar of 0.35 and 1.76 for predicting no change", "least_change_taken_as_resolved": "0.95 eV"}, "conduction offset": {"bar": "missed, with a mean error in a change of 0.70 eV, against a bar of 0.35 and 1.42 for predicting no change", "least_change_taken_as_resolved": "0.95 eV"}}}, "known_limit": "Our DFT code often warns that a k-mesh, which is shifted off Γ, lacks the crystal's symmetry. For 107 bulk crystals with that warning, the HSE06 gaps were within 0.1 eV of VASP's. Its effect on the slabs is untested.", "warnings": ["Nothing tests how far the two crystals would react in time, or whether this interface could be grown. Other faces, endings or oxygen contents can give very different values."], "caution": "Some of these results are doubtful; see the notes after them.", "substrate": {"formula": "ZrS2", "space_group": "P-3m1", "lattice_lengths_A": [3.678, 3.678, 5.856], "face": "(0001)", "cells_in_the_ending": 1, "outer_planes_before_relaxing": "S, Zr at 1.4 Å, S at 2.9 Å", "on_the_relaxed_bare_face": "each element's outermost atom lies at a depth of 0.0 Å for S and 1.4 Å for Zr", "hse06_gap_eV": 1.67, "r2scan_rvv10_gap_without_spin_orbit_coupling_eV": 1.17, "spin_orbit_coupling_included": true, "bare_ionisation_energy_eV": 6.84, "bare_electron_affinity_eV": 5.17}, "film": {"formula": "Sr2ZnN2", "space_group": "I4/mmm", "lattice_lengths_A": [3.841, 3.841, 12.784], "face": "(001)", "cells_in_the_ending": 1, "outer_planes_before_relaxing": "SrN, Zn at 2.0 Å", "on_the_relaxed_bare_face": "each element's outermost atom lies at a depth of 0.0 Å for Sr, 0.3 Å for N and 2.1 Å for Zn", "note": "The lattice lengths are the unstrained crystal's, and the bare levels the strained film's.", "hse06_gap_eV": 1.62, "r2scan_rvv10_gap_without_spin_orbit_coupling_eV": 1.08, "spin_orbit_coupling_included": true, "bare_ionisation_energy_eV": 1.95, "bare_electron_affinity_eV": 0.33}, "fit": "5 cells of Sr₂ZnN₂(001) on 6 of ZrS₂(0001), with [010] along [11-20], in 70.3 Å² and 172 atoms; the film is strained by −0.5% and −4.2% in the plane and +1.2% along its normal", "values": {"valence_offset_eV": 0.99, "conduction_offset_eV": 0.94, "work_of_separation_J_per_m2": 0.99, "shortest_distance_across_A": 2.99, "interface_dipole_eV": -3.9, "alignment": "staggered (type II), with the lower conduction edge in ZrS₂ and the higher valence edge in Sr₂ZnN₂"}, "standard_errors": {"valence_offset_eV": 0.2, "conduction_offset_eV": 0.2, "interface_dipole_eV": 0.2}, "definitions": {"valence_offset_eV": "The film's valence edge less the substrate's.", "conduction_offset_eV": "The film's conduction edge less the substrate's.", "work_of_separation_J_per_m2": "The energy to part the interface into two relaxed slabs, with the film still strained.", "shortest_distance_across_A": "The shortest distance between an atom of the substrate and one of the film.", "interface_dipole_eV": "How far joining raises the film's levels against the substrate's, from where a common vacuum level puts them.", "standard_errors": "Rough allowances for tied endings, a field in a slab, charge in r²SCAN's bands or a semimetal's gap on the k-mesh. They aren't statistical, and leave out the method's own error."}, "search": ["the learned potential PET-MAD, with D3's dispersion, relaxed 32 placings, and has a work of separation of 1.05 J/m² for this one", "ZrS₂ ends, before relaxing and in one cell of its face, in S, Zr at 1.4 Å, S at 2.9 Å", "Sr₂ZnN₂ ends, before relaxing and in one cell of its face, in SrN, Zn at 2.0 Å"], "other_endings": [], "bonding": "shortest distance across 2.99 Å (Sr–S, the film's atom first); contacts within 1.17 times their covalent radii and 0.7 Å of both atoms' shortest: Sr–S 12.8 per nm² at 2.99–3.49 Å", "structure": {"cell_A": [[3.678, 0.0, 0.0], [0.0, 19.111, 0.0], [0.0, 0.0, 60.48]], "symbols": "S Zr S S Zr S S Zr S S Zr S S Zr S S Zr S S Zr S S Zr S S Zr S S Zr S S Zr S S Zr S S Zr S S Zr S S Zr S S Zr S S Zr S S Zr S S Zr S S Zr S S Zr S S Zr S S Zr S S Zr S Sr N Zn N Sr Sr N Zn N Sr Sr N Zn N Sr Sr N Zn N Sr Sr N Zn N Sr Sr N Zn N Sr Sr N Zn N Sr Sr N Zn N Sr Sr N Zn N Sr Sr N Zn N Sr Sr N Zn N Sr Sr N Zn N Sr Sr N Zn N Sr Sr N Zn N Sr Sr N Zn N Sr Sr N Zn N Sr Sr N Zn N Sr Sr N Zn N Sr Sr N Zn N Sr Sr N Zn N Sr", "substrate_atoms": 72, "positions_from_the_learned_potential_A": [[1.84, 1.05, 6.77], [3.67, 19.1, 8.21], [3.68, 2.12, 9.65], [1.84, 1.06, 12.57], [0.0, 0.0, 14.01], [3.68, 2.12, 15.45], [1.84, 1.06, 18.42], [0.0, 0.0, 19.86], [3.68, 2.12, 21.31], [1.84, 1.07, 24.21], [0.0, 0.02, 25.63], [0.01, 2.12, 27.16], [3.68, 4.24, 6.77], [1.84, 3.17, 8.21], [1.84, 5.3, 9.65], [3.68, 4.25, 12.57], [1.84, 3.19, 14.01], [1.84, 5.31, 15.45], [3.68, 4.25, 18.42], [1.84, 3.19, 19.86], [1.84, 5.31, 21.31], [0.01, 4.23, 24.23], [1.84, 3.18, 25.64], [1.84, 5.29, 27.17], [1.84, 7.42, 6.77], [3.67, 6.36, 8.21], [3.68, 8.49, 9.65], [1.84, 7.43, 12.57], [3.68, 6.37, 14.01], [3.68, 8.49, 15.45], [1.84, 7.43, 18.42], [3.68, 6.37, 19.86], [3.68, 8.49, 21.31], [1.84, 7.4, 24.23], [0.0, 6.34, 25.65], [0.0, 8.51, 27.09], [3.68, 10.61, 6.77], [1.84, 9.54, 8.21], [1.84, 11.67, 9.65], [3.68, 10.62, 12.57], [1.84, 9.56, 14.01], [1.84, 11.68, 15.45], [3.68, 10.62, 18.42], [1.84, 9.56, 19.86], [1.84, 11.68, 21.31], [0.01, 10.62, 24.2], [1.84, 9.55, 25.59], [1.85, 11.69, 27.11], [1.84, 13.79, 6.77], [3.67, 12.73, 8.21], [3.68, 14.86, 9.65], [1.84, 13.8, 12.57], [3.68, 12.74, 14.01], [3.68, 14.86, 15.45], [1.84, 13.8, 18.42], [3.68, 12.74, 19.86], [3.68, 14.86, 21.31], [1.85, 13.83, 24.2], [0.01, 12.75, 25.59], [0.0, 14.86, 27.08], [3.68, 16.98, 6.77], [1.84, 15.91, 8.21], [1.84, 18.05, 9.65], [3.68, 16.99, 12.57], [1.84, 15.93, 14.01], [1.84, 18.05, 15.45], [3.68, 16.99, 18.42], [1.84, 15.93, 19.86], [1.84, 18.05, 21.31], [0.0, 17.01, 24.2], [1.84, 15.97, 25.62], [1.84, 18.07, 27.15], [1.93, 17.43, 53.71], [0.09, 0.23, 53.38], [0.08, 0.23, 51.56], [0.08, 0.23, 49.73], [1.92, 17.43, 49.54], [0.08, 0.23, 47.16], [1.92, 17.43, 46.95], [1.92, 17.43, 45.12], [1.92, 17.43, 43.29], [0.08, 0.23, 43.07], [1.92, 17.43, 40.69], [0.08, 0.23, 40.48], [0.08, 0.23, 38.65], [0.08, 0.23, 36.82], [1.92, 17.43, 36.6], [0.09, 0.23, 34.19], [1.92, 17.43, 34.08], [1.91, 2.14, 32.21], [1.89, 2.13, 30.42], [0.07, 0.22, 29.85], [1.93, 13.61, 53.71], [0.09, 15.51, 53.38], [0.08, 15.52, 51.56], [0.08, 15.51, 49.73], [1.92, 13.6, 49.54], [0.08, 15.51, 47.16], [1.92, 13.6, 46.95], [1.92, 13.6, 45.12], [1.92, 13.6, 43.29], [0.08, 15.51, 43.07], [1.92, 13.6, 40.69], [0.08, 15.51, 40.48], [0.08, 15.51, 38.65], [0.08, 15.51, 36.82], [1.92, 13.6, 36.6], [0.08, 15.51, 34.21], [1.92, 13.6, 34.08], [1.92, 17.44, 32.26], [1.91, 17.43, 30.47], [0.07, 15.52, 30.04], [1.93, 9.78, 53.71], [0.09, 11.69, 53.38], [0.08, 11.69, 51.56], [0.08, 11.69, 49.73], [1.92, 9.78, 49.54], [0.08, 11.69, 47.16], [1.92, 9.78, 46.95], [1.92, 9.78, 45.12], [1.92, 9.78, 43.29], [0.08, 11.69, 43.07], [1.92, 9.78, 40.69], [0.08, 11.69, 40.48], [0.08, 11.69, 38.65], [0.08, 11.69, 36.82], [1.92, 9.78, 36.6], [0.08, 11.69, 34.2], [1.92, 9.78, 34.08], [1.92, 13.59, 32.25], [1.9, 13.59, 30.46], [0.06, 11.68, 29.87], [1.93, 5.96, 53.71], [0.09, 7.87, 53.38], [0.08, 7.87, 51.56], [0.08, 7.87, 49.73], [1.92, 5.96, 49.54], [0.08, 7.87, 47.16], [1.92, 5.96, 46.95], [1.92, 5.96, 45.12], [1.92, 5.96, 43.29], [0.08, 7.87, 43.07], [1.92, 5.96, 40.69], [0.08, 7.87, 40.48], [0.08, 7.87, 38.65], [0.08, 7.87, 36.82], [1.92, 5.96, 36.6], [0.08, 7.87, 34.21], [1.92, 5.96, 34.09], [1.92, 9.79, 32.25], [1.9, 9.78, 30.47], [0.08, 7.85, 30.04], [1.93, 2.14, 53.71], [0.09, 4.05, 53.38], [0.08, 4.05, 51.56], [0.08, 4.05, 49.73], [1.92, 2.14, 49.54], [0.08, 4.05, 47.16], [1.92, 2.14, 46.95], [1.92, 2.14, 45.12], [1.92, 2.14, 43.29], [0.08, 4.05, 43.07], [1.92, 2.14, 40.69], [0.08, 4.05, 40.48], [0.08, 4.05, 38.65], [0.08, 4.05, 36.82], [1.92, 2.14, 36.6], [0.08, 4.04, 34.19], [1.92, 2.14, 34.05], [1.92, 5.94, 32.26], [1.91, 5.94, 30.48], [0.07, 4.04, 29.84]], "relaxed_positions_A": [[1.84, 1.05, 6.77], [3.67, 19.1, 8.21], [3.68, 2.12, 9.65], [1.84, 1.06, 12.57], [0.0, 0.0, 14.01], [3.68, 2.12, 15.45], [1.84, 1.06, 18.42], [0.0, 0.0, 19.86], [3.68, 2.12, 21.31], [1.84, 1.06, 24.23], [0.0, 0.02, 25.66], [0.01, 2.13, 27.19], [3.68, 4.24, 6.77], [1.84, 3.17, 8.21], [1.84, 5.3, 9.65], [3.68, 4.25, 12.57], [1.84, 3.19, 14.01], [1.84, 5.31, 15.45], [3.68, 4.25, 18.42], [1.84, 3.19, 19.86], [1.84, 5.31, 21.31], [0.0, 4.22, 24.24], [1.84, 3.18, 25.67], [1.84, 5.3, 27.2], [1.84, 7.42, 6.77], [3.67, 6.36, 8.21], [3.68, 8.49, 9.65], [1.84, 7.43, 12.57], [3.68, 6.37, 14.01], [3.68, 8.49, 15.45], [1.84, 7.43, 18.42], [3.68, 6.37, 19.86], [3.68, 8.49, 21.31], [1.84, 7.39, 24.25], [0.0, 6.34, 25.68], [0.0, 8.53, 27.12], [3.68, 10.61, 6.77], [1.84, 9.54, 8.21], [1.84, 11.67, 9.65], [3.68, 10.62, 12.57], [1.84, 9.56, 14.01], [1.84, 11.68, 15.45], [3.68, 10.62, 18.42], [1.84, 9.56, 19.86], [1.84, 11.68, 21.31], [0.01, 10.61, 24.21], [1.84, 9.56, 25.62], [1.85, 11.69, 27.14], [1.84, 13.79, 6.77], [3.67, 12.73, 8.21], [3.68, 14.86, 9.65], [1.84, 13.8, 12.57], [3.68, 12.74, 14.01], [3.68, 14.86, 15.45], [1.84, 13.8, 18.42], [3.68, 12.74, 19.86], [3.68, 14.86, 21.31], [1.85, 13.81, 24.22], [0.01, 12.77, 25.62], [0.0, 14.87, 27.12], [3.68, 16.98, 6.77], [1.84, 15.91, 8.21], [1.84, 18.05, 9.65], [3.68, 16.99, 12.57], [1.84, 15.93, 14.01], [1.84, 18.05, 15.45], [3.68, 16.99, 18.42], [1.84, 15.93, 19.86], [1.84, 18.05, 21.31], [0.0, 17.0, 24.21], [1.84, 15.98, 25.64], [1.84, 18.08, 27.18], [1.92, 17.43, 53.73], [0.08, 0.22, 53.4], [0.08, 0.23, 51.58], [0.08, 0.22, 49.75], [1.91, 17.42, 49.56], [0.08, 0.22, 47.18], [1.92, 17.42, 46.96], [1.92, 17.42, 45.14], [1.92, 17.42, 43.31], [0.08, 0.22, 43.09], [1.92, 17.42, 40.71], [0.08, 0.22, 40.5], [0.08, 0.22, 38.67], [0.08, 0.22, 36.84], [1.92, 17.42, 36.62], [0.08, 0.23, 34.22], [1.92, 17.43, 34.09], [1.91, 2.14, 32.21], [1.9, 2.13, 30.41], [0.07, 0.23, 29.85], [1.92, 13.6, 53.73], [0.08, 15.51, 53.4], [0.08, 15.51, 51.58], [0.08, 15.51, 49.75], [1.91, 13.6, 49.56], [0.08, 15.51, 47.18], [1.92, 13.6, 46.96], [1.92, 13.6, 45.14], [1.92, 13.6, 43.31], [0.08, 15.51, 43.09], [1.92, 13.6, 40.71], [0.08, 15.51, 40.5], [0.08, 15.51, 38.67], [0.08, 15.51, 36.84], [1.92, 13.6, 36.62], [0.08, 15.51, 34.24], [1.92, 13.6, 34.08], [1.92, 17.44, 32.26], [1.91, 17.43, 30.47], [0.08, 15.52, 30.04], [1.92, 9.78, 53.73], [0.08, 11.69, 53.4], [0.08, 11.69, 51.58], [0.08, 11.69, 49.75], [1.91, 9.78, 49.56], [0.08, 11.69, 47.18], [1.92, 9.78, 46.96], [1.92, 9.78, 45.14], [1.92, 9.78, 43.31], [0.08, 11.69, 43.09], [1.92, 9.78, 40.71], [0.08, 11.69, 40.5], [0.08, 11.69, 38.67], [0.08, 11.69, 36.84], [1.92, 9.78, 36.62], [0.08, 11.69, 34.23], [1.92, 9.78, 34.08], [1.91, 13.58, 32.25], [1.91, 13.59, 30.45], [0.06, 11.69, 29.86], [1.92, 5.96, 53.73], [0.08, 7.87, 53.4], [0.08, 7.87, 51.58], [0.08, 7.87, 49.75], [1.91, 5.96, 49.56], [0.08, 7.87, 47.18], [1.92, 5.96, 46.96], [1.92, 5.96, 45.14], [1.92, 5.96, 43.31], [0.08, 7.87, 43.09], [1.92, 5.96, 40.71], [0.08, 7.87, 40.5], [0.08, 7.87, 38.67], [0.08, 7.87, 36.84], [1.92, 5.96, 36.62], [0.08, 7.87, 34.24], [1.92, 5.95, 34.09], [1.92, 9.8, 32.25], [1.91, 9.78, 30.46], [0.08, 7.86, 30.04], [1.92, 2.14, 53.73], [0.08, 4.05, 53.4], [0.08, 4.05, 51.58], [0.08, 4.05, 49.75], [1.91, 2.14, 49.56], [0.08, 4.05, 47.18], [1.92, 2.14, 46.96], [1.92, 2.14, 45.14], [1.92, 2.14, 43.31], [0.08, 4.05, 43.09], [1.92, 2.14, 40.71], [0.08, 4.05, 40.5], [0.08, 4.05, 38.67], [0.08, 4.05, 36.84], [1.92, 2.14, 36.62], [0.08, 4.04, 34.22], [1.92, 2.14, 34.05], [1.92, 5.93, 32.26], [1.92, 5.95, 30.47], [0.07, 4.04, 29.84]], "largest_force_eV_per_A": 0.042}, "notes_on_the_results": {"warnings": ["Alone, the slab of Sr₂ZnN₂ has states deep in its gap, as a face that isn't fully reconstructed does. Its bare levels, the dipole and the work may therefore be far from a real surface's, and so may the line-up where the crystals hardly bond.", "In r²SCAN's narrower gaps the two crystals' bands overlap, so charge that passes between them may make the offsets too small."]}, "run_times": ["structure search with the learned potential PET-MAD and D3 (172 atoms): 195 s on 16 vCPUs (AMD EPYC).", "r²SCAN+rVV10 potentials and edges of a bulk crystal in our DFT code, 2 runs (3 to 5 atoms): 4 to 11 s each on 16 vCPUs (AMD EPYC, Intel Xeon).", "HSE06 band edges of a bulk crystal in our DFT code, 2 runs (3 to 5 atoms): 6 to 8 s each on 16 vCPUs (AMD EPYC).", "r²SCAN+rVV10 relaxation of a slab in our DFT code, 2 runs (72 to 172 atoms): 25 to 847 s each on 16 vCPUs (AMD EPYC).", "r²SCAN+rVV10 single point of a slab in our DFT code, 2 runs (100 to 172 atoms): 275 to 3,009 s each on 16 vCPUs (AMD EPYC).", "r²SCAN+rVV10 single point of a slab in our DFT code (72 atoms): 31 s on 16 vCPUs (AMD EPYC).", "r²SCAN+rVV10 relaxation of a slab in our DFT code (100 atoms): 243 s on 16 vCPUs (AMD EPYC)."]}